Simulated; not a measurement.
{"series": "Local modes of N_O–v_O(+2) across hosts", "what_changes": "the host", "about": "These values are gathered from the members' own records, and the series may have further members that aren't given here. A pair of members is compared in the methods that have both. The methods disagree on it if two put it in opposite orders, each by more than any stated margin, and it's otherwise too close to tell if one is within that margin. Signs are counted likewise. A percentage is null where the mean size is within the margin. Agreement between methods doesn't show that they're right.", "quantities": [{"quantity": "the harmonic wavenumber of the highest local vibrational mode of the defect's light atoms and their neighbours, in cm⁻¹", "methods_and_checks": ["Plane-wave PAW DFT in VASP, by finite displacements, in cells of 64 to 224 sites. Each method relaxes the defect itself, on one fixed lattice. A mode counts as local only outside the host's phonon bands, so a defect with none may still vibrate faster than one whose mode lies in a gap between them. Another method's value is for the mode that is highest in r²SCAN, though it may not be that method's own highest. It's r²SCAN's value times their ratio, which may be from a smaller cell or fewer k-points. A small v is a vacancy. For modes of heavier atoms, r²SCAN passed a check against 45 measured lines in semiconductors, with none in an oxide. It found no mode for one. Its harmonic values of the rest were 2.0% off on average and 9% at worst, and its changes between defects in one host were 8% off, with the right sign in 269 of the 270 that were over 3%. HSE06 was about 2% off, and PBEsol and RPBE 3 to 4% too low."], "members": [{"member": "hafnon, HfSiO₄", "note": "In r²SCAN it lies in the gap between the host's phonon bands, from 681 to 877 cm⁻¹. The light atom with the largest share is N (67%), which is nearest to Si at 1.76 Å and Hf at 2.17 Å.", "r²SCAN": 815.0, "HSE06": 813.0, "PBEsol": 802.0, "RPBE": 825.0}, {"member": "wurtzite ZnO", "note": "In r²SCAN it lies 14% above the host's phonon bands. The light atom with the largest share is N (88%), which is nearest to Zn at 1.87 Å and Zn at 1.93 Å.", "r²SCAN": 665.0, "HSE06": 662.0, "PBEsol": 660.0, "RPBE": 670.0}], "agreement": {"margin": 10.0, "all methods": {"on_each_member's_sign": {"agree": 2, "disagree": 0}, "on_each_pair's_order": {"agree": 1, "disagree": 0}}, "HSE06 against r²SCAN": {"on_each_member's_sign": {"agree": 2, "disagree": 0}, "on_each_pair's_order": {"agree": 1, "disagree": 0}, "mean_difference": -2.5, "mean_absolute_difference_as_percent_of_the_mean_size": 0.3, "mean_absolute_difference_in_changes_between_members_as_percent_of_their_mean_size": 0.7}, "PBEsol against r²SCAN": {"on_each_member's_sign": {"agree": 2, "disagree": 0}, "on_each_pair's_order": {"agree": 1, "disagree": 0}, "mean_difference": -9.0, "mean_absolute_difference_as_percent_of_the_mean_size": 1.2, "mean_absolute_difference_in_changes_between_members_as_percent_of_their_mean_size": 5.3}, "RPBE against r²SCAN": {"on_each_member's_sign": {"agree": 2, "disagree": 0}, "on_each_pair's_order": {"agree": 1, "disagree": 0}, "mean_difference": 7.5, "mean_absolute_difference_as_percent_of_the_mean_size": 1.0, "mean_absolute_difference_in_changes_between_members_as_percent_of_their_mean_size": 3.3}}}]}